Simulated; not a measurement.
{"material": "amorphous Ga₁₃Ge₁₁Te₇₆", "family": "chalcogenide glasses", "design": {"Ge": 11, "As": 0, "Sb": 0, "Si": 0, "Ga": 13, "chalcogens": {"Te": 100}}, "nominal_atomic_percent": {"Ga": 13, "Ge": 11, "Te": 76.0}, "method": "One small cell of this glass, which a learned potential quenched from the melt. r²SCAN-D3 in the DFT code relaxed the atoms without spin, in a cell whose volume the potential had set, and HSE06 was run on the result. A gap lies between a cell's highest filled and lowest empty levels at Γ. The gap without tail states leaves about four orbitals per hundred atoms out of each band. The formation energy is from the elements' crystals, with no correction. The quench is many orders of magnitude faster than any real melt's, and the glass has no hydrogen or pores, so a deposited film may be denser or lighter. This composition may crystallise or unmix when it is really melted. In tests r²SCAN-D3 lowered the potential's resting cells by 20 to 75 meV/atom, so the potential's structures are approximate.", "check_against_measurements": "None of these values has been checked against measurements.", "atoms_in_the_cell": {"Ga": 10, "Ge": 9, "Te": 60}, "shows_crystalline_order": false, "formation_energy_ev_per_atom": -0.027, "r2scan_gap_ev": 0.531, "r2scan_gap_without_tail_states_ev": 0.915, "hse06_gap_ev": 0.843, "hse06_gap_without_tail_states_ev": 1.255, "relaxation": {"converged": true, "steps": 19, "energy_change_ev": -2.361, "largest_force_left_ev_per_angstrom": 0.051}, "structure_from_the_learned_potential": {"cubic_cell_side_angstrom": 14.051, "positions_angstrom": {"Ga": [[11.84, 5.249, 12.218], [3.27, 13.39, 11.175], [12.257, 1.536, 3.932], [8.562, 3.859, 11.12], [1.988, 13.358, 5.519], [12.714, 5.156, 5.197], [11.61, 11.442, 12.971], [1.767, 4.877, 12.863], [11.831, 8.825, 6.235], [4.894, 7.885, 12.279]], "Ge": [[12.45, 12.584, 6.448], [2.338, 8.599, 0.185], [6.198, 5.778, 9.259], [0.861, 11.055, 11.431], [3.375, 10.884, 3.121], [5.055, 2.364, 9.538], [13.197, 10.301, 2.24], [7.302, 13.947, 2.05], [12.874, 3.012, 0.88]], "Te": [[9.545, 9.596, 7.221], [8.496, 7.106, 6.392], [7.11, 5.861, 2.72], [1.841, 7.04, 6.496], [5.092, 13.359, 0.8], [12.813, 13.267, 0.47], [4.237, 10.155, 13.419], [7.541, 8.277, 4.024], [8.9, 1.212, 10.867], [3.961, 7.474, 9.805], [3.949, 1.036, 5.724], [1.485, 8.813, 2.684], [6.645, 0.276, 9.119], [11.164, 1.048, 9.292], [11.672, 13.055, 4.032], [10.281, 12.727, 7.948], [10.533, 2.775, 2.274], [9.561, 5.519, 9.294], [4.694, 5.286, 3.98], [1.226, 5.046, 4.668], [8.319, 10.202, 1.337], [3.798, 2.962, 1.645], [1.368, 5.329, 10.336], [12.716, 1.47, 12.793], [5.903, 4.058, 11.46], [1.608, 12.893, 2.983], [2.69, 11.374, 9.624], [5.706, 13.714, 12.124], [8.176, 0.985, 5.775], [7.814, 11.859, 3.51], [3.326, 11.035, 5.945], [2.537, 2.409, 13.277], [9.165, 3.512, 6.399], [11.449, 8.619, 3.631], [13.837, 10.396, 6.624], [0.54, 8.566, 12.296], [9.622, 4.511, 13.378], [8.951, 11.913, 13.13], [11.073, 7.321, 10.855], [5.161, 4.008, 7.537], [11.171, 5.747, 3.201], [1.675, 12.753, 13.254], [12.056, 9.083, 0.017], [0.229, 0.193, 7.227], [7.482, 7.685, 12.292], [11.928, 2.798, 6.264], [9.464, 0.283, 0.654], [13.124, 3.68, 10.466], [7.554, 9.94, 10.706], [12.544, 11.62, 10.562], [13.601, 5.53, 0.194], [5.83, 9.318, 8.607], [0.466, 2.208, 2.778], [5.567, 12.877, 6.013], [6.978, 2.077, 3.439], [6.393, 3.276, 0.67], [3.678, 6.297, 0.021], [12.596, 6.603, 7.377], [2.583, 1.564, 9.956], [4.458, 7.554, 5.617]]}}, "structure_relaxed_by_dft": {"cubic_cell_side_angstrom": 14.051, "positions_angstrom": {"Ga": [[11.798, 5.414, 12.191], [3.428, 13.448, 11.254], [11.905, 1.531, 3.895], [8.55, 3.968, 11.054], [1.981, 13.385, 5.515], [12.492, 5.118, 4.946], [11.776, 11.336, 12.916], [1.804, 4.799, 12.817], [11.832, 8.9, 6.419], [4.981, 8.088, 12.167]], "Ge": [[12.438, 12.72, 6.425], [2.431, 8.589, 0.157], [6.237, 6.039, 9.177], [0.955, 10.934, 11.433], [3.349, 10.832, 3.189], [5.092, 2.499, 9.364], [13.303, 10.23, 2.364], [7.484, 13.864, 2.055], [12.855, 2.944, 0.779]], "Te": [[9.607, 9.417, 7.676], [8.593, 7.17, 6.332], [6.77, 5.71, 2.659], [1.422, 7.171, 6.189], [5.09, 13.741, 0.985], [13.035, 13.225, 0.317], [4.316, 10.256, 13.575], [6.864, 8.34, 4.569], [8.765, 1.223, 10.92], [3.947, 7.8, 9.71], [3.977, 1.066, 5.763], [1.507, 8.612, 2.624], [6.623, 0.304, 9.176], [11.055, 0.922, 9.397], [11.55, 13.017, 4.007], [10.282, 12.607, 8.054], [10.457, 2.782, 2.052], [9.803, 5.321, 9.165], [4.084, 5.421, 3.567], [1.024, 4.727, 4.509], [9.615, 10.29, 1.72], [3.651, 2.886, 1.958], [1.314, 5.18, 10.286], [12.941, 1.524, 12.541], [5.912, 4.165, 11.263], [1.539, 12.819, 3.034], [2.854, 11.404, 9.758], [5.82, 13.798, 12.323], [8.301, 0.598, 5.76], [7.621, 11.681, 3.425], [3.247, 11.05, 6.005], [2.752, 2.427, 13.289], [8.861, 3.173, 6.593], [11.452, 8.661, 3.785], [13.8, 10.53, 6.674], [0.929, 8.413, 12.087], [9.525, 4.672, 13.316], [9.109, 11.67, 13.295], [11.072, 7.357, 10.614], [5.284, 4.156, 7.391], [10.906, 5.954, 3.076], [1.739, 12.403, 13.52], [12.08, 9.069, 0.166], [0.2, 0.372, 7.15], [7.578, 7.909, 12.026], [11.711, 2.867, 6.192], [9.577, 0.187, 0.47], [12.989, 3.744, 10.442], [7.082, 10.328, 10.766], [12.673, 11.417, 10.476], [13.591, 5.449, 0.159], [5.906, 9.358, 8.449], [0.262, 2.209, 2.888], [5.483, 12.852, 6.235], [7.368, 2.007, 3.481], [6.211, 3.438, 0.987], [3.756, 6.332, 13.847], [12.802, 6.565, 7.158], [2.698, 1.611, 10.027], [4.589, 7.258, 5.922]]}}, "run_times": ["a learned potential's quench at 0.5 K/ps in LAMMPS, 4 melts to a run, 4 runs (400 atoms): 6,871 to 7,985 s each on 4 vCPUs (AMD EPYC).", "a learned potential's quench of 6 small cells in LAMMPS (79 atoms): 174 s on 4 vCPUs (AMD EPYC).", "r²SCAN-D3 relaxation, 6 runs (76 to 79 atoms): 223 to 558 s each on 16 vCPUs (AMD EPYC).", "r²SCAN-D3 single point, 6 runs (76 to 79 atoms): 10 to 18 s each on 16 vCPUs (AMD EPYC, Intel Xeon).", "HSE06 single point, 6 runs (76 to 79 atoms): 32 to 75 s each on 16 vCPUs (AMD EPYC, Intel Xeon)."]}